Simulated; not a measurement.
{"material": "Fm-3m ZrO₂(111) on R3m Sb₂TeSe₂(0001)", "family": "junctions of semiconductors and insulators", "design": {"substrate": "Sb2TeSe2", "film": "ZrO2 Fm-3m", "fit": 1}, "method": "One abrupt interface between two stoichiometric slabs in vacuum, at 0 K, with the film strained to the substrate. Indices are on the axes of each space group's standard setting. Each crystal was relaxed beforehand in r²SCAN+rVV10 in VASP. The learned potential PET-MAD ranked its faces and endings, and with D3 chose the arrangement, and but for magnetic metals and some other magnets set the film's thinning and inner displacements and each slab's far face, which DFT holds as they are. r²SCAN+rVV10 in our DFT code (PAW, 480 eV, dipole correction) relaxed up to 6 Å on each side of the interface, and the same atoms of each slab alone, for up to three pairs of endings. The values are those of the pair with the highest work of separation less the cost of its two cuts, which is the potential's less what the bare slabs gain in DFT. Band edges are those of the unstrained bulk crystals in HSE06, plus any spin–orbit shift, lined up by the atoms' potentials in each slab's middle, and followed to the interface along any field there. The spin–orbit shifts of Sb₂TeSe₂ are HSE06's own, on that build. They're how far the whole zone's edges move, against the mean potential, when the coupling is turned on. The spin–orbit shifts of ZrO₂ are from r²SCAN in VASP. A bare slab's levels follow its field only until a band edge reaches the Fermi level, but the dipole follows it all the way, as the joined cell's levels do.", "check_against_measurements": {"summary": "The valence offsets were compared with published measurements on 103 pairs, whatever face was measured, and the conduction offsets on 40, many of them derived from measured gaps. They were 0.91 and 0.93 eV off (root mean square). Half of the valence offsets were within 0.38 eV, but 19 missed by over 1 eV, and the worst by 3.9 eV. Sorted afterwards, those with a face that is said to be made neutral by a partly filled plane, or with a warning of a field, did no better than predicting no change, and those with a gap of over 6 eV were about 1.2 eV off. The work and the dipole are unchecked. About a fifth of the library was added after this comparison: most of its magnets, ordered alloys and semimetals, every crystal of over 24 atoms, and those with Pr, Nd or a noble gas.", "properties": {"valence offset": {"bar": "missed, with a mean error in a change of 0.92 eV, against a bar of 0.35 and 1.76 for predicting no change", "least_change_taken_as_resolved": "0.95 eV"}, "conduction offset": {"bar": "missed, with a mean error in a change of 0.70 eV, against a bar of 0.35 and 1.42 for predicting no change", "least_change_taken_as_resolved": "0.95 eV"}}}, "known_limit": "Our DFT code often warns that a k-mesh, which is shifted off Γ, lacks the crystal's symmetry. For 107 bulk crystals with that warning, the HSE06 gaps were within 0.1 eV of VASP's. Its effect on the slabs is untested.", "warnings": ["Nothing tests how far the two crystals would react in time, or whether this interface could be grown. Other faces, endings or oxygen contents can give very different values."], "caution": "Some of these results are doubtful; see the notes after them.", "substrate": {"formula": "Sb2TeSe2", "space_group": "R3m", "lattice_lengths_A": [4.113, 4.113, 29.757], "face": "(0001)", "cells_in_the_ending": 1, "outer_planes_before_relaxing": "Te, Sb at 1.8 Å", "on_the_relaxed_bare_face": "each element's outermost atom lies at a depth of 0.0 Å for Te, 1.8 Å for Sb and 3.6 Å for Se", "hse06_gap_eV": 0.33, "r2scan_rvv10_gap_without_spin_orbit_coupling_eV": 0.57, "spin_orbit_coupling_included": true, "bare_ionisation_energy_eV": null, "bare_electron_affinity_eV": null}, "film": {"formula": "ZrO2", "space_group": "Fm-3m", "lattice_lengths_A": [5.081, 5.081, 5.081], "face": "(111)", "cells_in_the_ending": 1, "outer_planes_before_relaxing": "O, Zr at 0.7 Å, O at 1.5 Å, O at 2.9 Å", "on_the_relaxed_bare_face": "each element's outermost atom lies at a depth of 0.0 Å for O and 0.8 Å for Zr", "note": "The lattice lengths are the unstrained crystal's, and the bare levels the strained film's.", "hse06_gap_eV": 5.0, "r2scan_rvv10_gap_without_spin_orbit_coupling_eV": 3.89, "spin_orbit_coupling_included": true, "bare_ionisation_energy_eV": 7.94, "bare_electron_affinity_eV": 2.94}, "fit": "4 cells of ZrO₂(111) on 3 of Sb₂TeSe₂(0001), with [1-10] along [10-10], in 44.0 Å² and 129 atoms; the film is strained by −0.8% and −0.8% in the plane and +1.1% along its normal", "values": {"valence_offset_eV": -2.99, "conduction_offset_eV": 1.67, "work_of_separation_J_per_m2": 0.3, "shortest_distance_across_A": 3.27, "interface_dipole_eV": -0.0, "alignment": "straddling (type I), with the lower conduction edge in Sb₂TeSe₂ and the higher valence edge in Sb₂TeSe₂"}, "standard_errors": {"valence_offset_eV": 0.12, "conduction_offset_eV": 0.12, "interface_dipole_eV": 0.12}, "definitions": {"valence_offset_eV": "The film's valence edge less the substrate's.", "conduction_offset_eV": "The film's conduction edge less the substrate's.", "work_of_separation_J_per_m2": "The energy to part the interface into two relaxed slabs, with the film still strained.", "shortest_distance_across_A": "The shortest distance between an atom of the substrate and one of the film.", "interface_dipole_eV": "How far joining raises the film's levels against the substrate's, from where a common vacuum level puts them.", "standard_errors": "Rough allowances for tied endings, a field in a slab, charge in r²SCAN's bands or a semimetal's gap on the k-mesh. They aren't statistical, and leave out the method's own error."}, "search": ["the learned potential PET-MAD, with D3's dispersion, relaxed 32 placings, and has a work of separation of 0.35 J/m² for this one", "Sb₂TeSe₂ ends, before relaxing and in one cell of its face, in Te, Sb at 1.8 Å", "ZrO₂ ends, before relaxing and in one cell of its face, in O, Zr at 0.7 Å, O at 1.5 Å, O at 2.9 Å"], "other_endings": [], "bonding": "shortest distance across 3.27 Å (O–Te, the film's atom first); contacts within 1.17 times their covalent radii and 0.7 Å of both atoms' shortest: none", "structure": {"cell_A": [[0.0, 7.125, 0.0], [-6.17, -3.562, 0.0], [0.0, 0.0, 64.0]], "symbols": "Se Sb Se Sb Te Se Sb Se Sb Te Se Sb Se Sb Te Se Sb Se Sb Te Se Sb Se Sb Te Se Sb Se Sb Te Se Sb Se Sb Te Se Sb Se Sb Te Se Sb Se Sb Te O Zr O O Zr O O Zr O O Zr O O Zr O O Zr O O Zr O O Zr O O Zr O O Zr O O Zr O O Zr O O Zr O O Zr O O Zr O O Zr O O Zr O O Zr O O Zr O O Zr O O Zr O O Zr O O Zr O O Zr O O Zr O O Zr O O Zr O O Zr O", "substrate_atoms": 45, "positions_from_the_learned_potential_A": [[-4.11, 2.37, 7.44], [-2.05, 3.56, 8.94], [-2.05, 1.19, 10.77], [-4.11, 2.37, 12.62], [-4.11, 0.0, 14.38], [-2.06, 1.19, 17.37], [-4.11, 2.37, 18.88], [-4.11, 0.0, 20.69], [-2.06, 1.19, 22.53], [-4.11, 2.37, 24.3], [-4.11, 0.0, 27.29], [-2.06, 1.19, 28.8], [-4.09, 2.37, 30.59], [-0.01, 7.12, 32.47], [-2.03, 1.16, 34.21], [-6.17, -1.19, 7.44], [-4.11, -0.0, 8.94], [-4.11, 4.75, 10.77], [-6.17, -1.19, 12.62], [-6.17, 3.56, 14.38], [-4.11, 4.75, 17.37], [-0.0, 2.37, 18.88], [-6.17, 3.56, 20.69], [-4.11, 4.75, 22.53], [-6.17, -1.19, 24.3], [-6.17, 3.56, 27.29], [-4.11, 4.75, 28.8], [-0.01, 2.4, 30.6], [-2.06, 3.56, 32.48], [-4.15, -2.38, 34.21], [-2.05, 5.94, 7.44], [-6.17, 3.56, 8.94], [-6.16, 1.19, 10.77], [-2.06, 5.94, 12.62], [-2.06, 3.56, 14.38], [-6.17, 1.19, 17.37], [-2.06, 5.94, 18.88], [-2.06, 3.56, 20.69], [-6.17, 1.19, 22.53], [-2.06, 5.94, 24.3], [-2.06, 3.56, 27.29], [-0.0, 4.75, 28.8], [-2.07, 5.92, 30.6], [-4.12, -0.01, 32.48], [-0.0, 4.78, 34.21], [-3.82, 3.62, 56.56], [-4.85, 1.83, 55.75], [-2.79, 1.84, 55.0], [-4.85, 1.84, 53.58], [-2.79, 1.84, 52.83], [-3.82, 3.62, 52.08], [-2.79, 1.84, 50.62], [-3.82, 3.62, 49.87], [-4.85, 1.84, 49.12], [-3.82, 3.62, 47.65], [-4.85, 1.84, 46.9], [-2.79, 1.84, 46.16], [-4.85, 1.84, 44.69], [-2.79, 1.84, 43.94], [-3.82, 3.62, 43.19], [-2.79, 1.85, 41.73], [-3.81, 3.62, 41.0], [-4.82, 1.81, 40.2], [-3.84, 3.66, 38.82], [-4.84, 1.86, 38.06], [-2.82, 1.89, 37.26], [-3.82, 0.06, 56.56], [-4.85, -1.73, 55.75], [-2.79, 5.4, 55.0], [-4.85, -1.73, 53.58], [-2.79, 5.4, 52.83], [-3.82, 0.06, 52.08], [-2.79, 5.4, 50.62], [-3.82, 0.06, 49.87], [-4.85, -1.72, 49.12], [-3.82, 0.06, 47.65], [-4.85, -1.72, 46.9], [-2.79, 5.4, 46.16], [-4.85, -1.72, 44.69], [-2.79, 5.4, 43.94], [-3.82, 0.06, 43.19], [-2.78, 5.38, 41.71], [-3.82, 0.06, 40.99], [-4.86, -1.69, 40.24], [-3.8, 0.02, 38.76], [-4.87, -1.73, 38.08], [-2.73, 5.37, 37.21], [-0.73, 5.4, 56.56], [-1.76, 3.61, 55.75], [-5.87, 0.06, 55.0], [-1.76, 3.62, 53.58], [-5.88, 0.06, 52.83], [-0.73, 5.4, 52.08], [-5.87, 0.06, 50.62], [-0.73, 5.4, 49.87], [-1.76, 3.62, 49.12], [-0.73, 5.4, 47.65], [-1.76, 3.62, 46.9], [-5.87, 0.06, 46.16], [-1.76, 3.62, 44.69], [-5.87, 0.06, 43.94], [-0.73, 5.4, 43.19], [-5.88, 0.07, 41.73], [-0.73, 5.39, 41.0], [-1.75, 3.6, 40.2], [-0.73, 5.43, 38.83], [-1.77, 3.62, 38.06], [-5.9, 0.06, 37.25], [-0.73, 1.84, 56.56], [-1.76, 0.05, 55.75], [-5.87, 3.62, 55.0], [-1.76, 0.06, 53.58], [-5.88, 3.62, 52.83], [-0.73, 1.84, 52.08], [-5.87, 3.62, 50.62], [-0.73, 1.84, 49.87], [-1.76, 0.06, 49.12], [-0.73, 1.84, 47.65], [-1.76, 0.06, 46.9], [-5.87, 3.62, 46.16], [-1.76, 0.06, 44.69], [-5.87, 3.62, 43.94], [-0.73, 1.84, 43.19], [-5.87, 3.61, 41.7], [-0.74, 1.84, 40.99], [-1.78, 0.07, 40.24], [-0.72, 1.79, 38.78], [-1.75, 0.02, 38.08], [-5.86, 3.58, 37.2]], "relaxed_positions_A": [[-4.11, 2.37, 7.44], [-2.05, 3.56, 8.94], [-2.05, 1.19, 10.77], [-4.11, 2.37, 12.62], [-4.11, 0.0, 14.38], [-2.06, 1.19, 17.37], [-4.11, 2.37, 18.88], [-4.11, 0.0, 20.69], [-2.06, 1.19, 22.53], [-4.11, 2.37, 24.3], [-4.11, 0.0, 27.29], [-2.06, 1.19, 28.8], [-4.09, 2.37, 30.62], [0.0, 7.13, 32.48], [-2.03, 1.17, 34.23], [-6.17, -1.19, 7.44], [-4.11, -0.0, 8.94], [-4.11, 4.75, 10.77], [-6.17, -1.19, 12.62], [-6.17, 3.56, 14.38], [-4.11, 4.75, 17.37], [0.0, 2.37, 18.88], [-6.17, 3.56, 20.69], [-4.11, 4.75, 22.53], [-6.17, -1.19, 24.3], [-6.17, 3.56, 27.29], [-4.11, 4.75, 28.8], [-0.01, 2.4, 30.63], [-2.05, 3.57, 32.43], [-4.13, -2.38, 34.24], [-2.05, 5.94, 7.44], [-6.17, 3.56, 8.94], [-6.16, 1.19, 10.77], [-2.06, 5.94, 12.62], [-2.06, 3.56, 14.38], [-6.17, 1.19, 17.37], [-2.06, 5.94, 18.88], [-2.06, 3.56, 20.69], [-6.17, 1.19, 22.53], [-2.06, 5.94, 24.3], [-2.06, 3.56, 27.29], [0.0, 4.75, 28.8], [-2.07, 5.92, 30.64], [-4.11, -0.0, 32.47], [0.0, 4.77, 34.23], [-3.82, 3.62, 56.59], [-4.85, 1.83, 55.78], [-2.79, 1.84, 55.03], [-4.85, 1.84, 53.62], [-2.8, 1.84, 52.86], [-3.82, 3.62, 52.12], [-2.79, 1.84, 50.65], [-3.82, 3.62, 49.9], [-4.85, 1.84, 49.16], [-3.82, 3.62, 47.69], [-4.85, 1.84, 46.94], [-2.79, 1.84, 46.19], [-4.85, 1.84, 44.72], [-2.79, 1.84, 43.97], [-3.82, 3.62, 43.23], [-2.79, 1.85, 41.76], [-3.82, 3.62, 41.01], [-4.82, 1.81, 40.23], [-3.85, 3.66, 38.86], [-4.85, 1.85, 38.08], [-2.81, 1.88, 37.32], [-3.82, 0.06, 56.59], [-4.85, -1.73, 55.78], [-2.79, 5.4, 55.03], [-4.85, -1.73, 53.62], [-2.8, 5.4, 52.86], [-3.82, 0.06, 52.12], [-2.79, 5.4, 50.65], [-3.82, 0.06, 49.9], [-4.85, -1.72, 49.16], [-3.82, 0.06, 47.69], [-4.85, -1.72, 46.94], [-2.79, 5.4, 46.19], [-4.85, -1.73, 44.72], [-2.79, 5.4, 43.97], [-3.82, 0.06, 43.23], [-2.78, 5.38, 41.74], [-3.82, 0.06, 41.0], [-4.86, -1.7, 40.27], [-3.8, 0.02, 38.8], [-4.86, -1.73, 38.1], [-2.74, 5.37, 37.27], [-0.73, 5.4, 56.59], [-1.77, 3.61, 55.78], [-5.88, 0.06, 55.03], [-1.76, 3.62, 53.62], [-5.88, 0.06, 52.86], [-0.73, 5.4, 52.12], [-5.88, 0.06, 50.65], [-0.73, 5.4, 49.9], [-1.76, 3.62, 49.16], [-0.73, 5.4, 47.69], [-1.76, 3.62, 46.94], [-5.88, 0.06, 46.19], [-1.76, 3.62, 44.72], [-5.88, 0.06, 43.97], [-0.73, 5.4, 43.23], [-5.89, 0.07, 41.76], [-0.73, 5.39, 41.01], [-1.76, 3.59, 40.22], [-0.74, 5.43, 38.87], [-1.77, 3.63, 38.08], [-5.9, 0.06, 37.31], [-0.73, 1.84, 56.59], [-1.77, 0.05, 55.78], [-5.88, 3.62, 55.03], [-1.76, 0.06, 53.62], [-5.88, 3.62, 52.86], [-0.73, 1.84, 52.12], [-5.88, 3.62, 50.65], [-0.73, 1.84, 49.9], [-1.76, 0.06, 49.16], [-0.73, 1.84, 47.69], [-1.76, 0.06, 46.94], [-5.88, 3.62, 46.19], [-1.76, 0.06, 44.72], [-5.88, 3.62, 43.97], [-0.73, 1.84, 43.23], [-5.87, 3.6, 41.74], [-0.74, 1.84, 41.0], [-1.78, 0.07, 40.27], [-0.71, 1.79, 38.82], [-1.75, 0.03, 38.09], [-5.87, 3.58, 37.26]], "largest_force_eV_per_A": 0.047}, "notes_on_the_results": {"warnings": ["The slab of Sb₂TeSe₂ carries a field, by which its levels are put 0.77 eV lower at the interface than in its middle. The values are less sure for that.", "In the slab of Sb₂TeSe₂, the elements' potentials have shifted from the bulk's by amounts that differ by 0.33 eV, and their mean places its edges.", "Alone, the slab of Sb₂TeSe₂ has states deep in its gap, as a face that isn't fully reconstructed does. Its bare levels, the dipole and the work may therefore be far from a real surface's, and so may the line-up where the crystals hardly bond.", "Spin–orbit coupling may close or invert Sb₂TeSe₂'s gap, so its edges may be out by a few tenths of an eV.", "The comparison with measurements had no search of the whole zone, and took every spin–orbit shift from r²SCAN, so it doesn't test how the edges of Sb₂TeSe₂ are found here."], "why_null": "Values of bare_ionisation_energy_eV and bare_electron_affinity_eV that aren't known to be sound are left out."}, "run_times": ["structure search with the learned potential PET-MAD and D3 (129 atoms): 206 s on 16 vCPUs (AMD EPYC).", "r²SCAN+rVV10 potentials and edges of a bulk crystal in our DFT code, 2 runs (3 to 5 atoms): 3 to 6 s each on 16 vCPUs (AMD EPYC).", "HSE06 band edges of a bulk crystal in our DFT code, 2 runs (3 to 5 atoms): 7 to 21 s each on 16 vCPUs (Intel Xeon).", "r²SCAN+rVV10 relaxation of a slab in our DFT code, 3 runs (45 to 129 atoms): 75 to 986 s each on 16 vCPUs (AMD EPYC).", "r²SCAN+rVV10 single point of a slab in our DFT code, 3 runs (45 to 129 atoms): 39 to 227 s each on 16 vCPUs (AMD EPYC).", "HSE06 band edges of Sb₂TeSe₂, at listed points and over the zone, in our DFT code (5 atoms): 22 s on 16 vCPUs (Intel Xeon).", "HSE06 band edges of Sb₂TeSe₂ over the zone, without and with spin–orbit coupling, each started from r²SCAN, in our DFT code (5 atoms): 251 s on 16 vCPUs (Intel Xeon).", "HSE06 band edges of ZrO₂, at listed points and over the zone, in our DFT code (3 atoms): 10 s on 16 vCPUs (Intel Xeon)."]}